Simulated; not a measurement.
{"series": "Ordered monolayers: R–COOH → RCOO* + H*; bare wurtzite ZnO(10-10); 2.39 molecules per nm²", "what_changes": "the tail", "about": "These values are gathered from the members' own records, and the series may have further members that aren't given here. A pair of members is compared in the methods that have both. The methods disagree on it if two put it in opposite orders, each by more than any stated margin, and it's otherwise too close to tell if one is within that margin. Signs are counted likewise. A percentage is null where the mean size is within the margin. Agreement between methods doesn't show that they're right.", "quantities": [{"quantity": "the energy of the equation, per molecule, in eV", "methods_and_checks": ["Plane-wave PAW DFT in VASP 6.6.1, at 0 K with no vibrations. rev-vdW-DF2 relaxed the structures, and r²SCAN+rVV10, optB88-vdW and BEEF-vdW are single points on those. These calculations missed our marks against measured monolayers, as their changes of work function are off by 69 to 87%, mostly too negative, and their energies are unchecked. A second, harder search of 55 random layers found a packing over 0.1 eV lower for 3 of them, by up to 0.3 eV (16%). It moved their changes of work function, which depend strongly on the packing, by about 0.14 eV (12%) on average, and by up to 1.6 eV."], "members": [{"member": "R = 1H,1H,2H,2H-perfluorohexyl", "rev-vdW-DF2": -2.77, "r²SCAN+rVV10": -3.09, "optB88-vdW": -3.14, "BEEF-vdW": -2.65}, {"member": "R = pentafluorophenyl", "rev-vdW-DF2": -2.72, "r²SCAN+rVV10": -3.08, "optB88-vdW": -3.05, "BEEF-vdW": -2.51}, {"member": "R = phenyl", "rev-vdW-DF2": -2.58, "r²SCAN+rVV10": -2.86, "optB88-vdW": -2.83, "BEEF-vdW": -2.35}, {"member": "R = benzyl", "rev-vdW-DF2": -2.84, "r²SCAN+rVV10": -3.17, "optB88-vdW": -3.15, "BEEF-vdW": -2.49}, {"member": "R = 1H,1H,2H,2H-perfluorodecyl", "rev-vdW-DF2": -3.01, "r²SCAN+rVV10": -3.42, "optB88-vdW": -3.62, "BEEF-vdW": -2.94}, {"member": "R = 12,12,12-trifluorododecyl", "rev-vdW-DF2": -3.18, "r²SCAN+rVV10": -3.42, "optB88-vdW": -3.71, "BEEF-vdW": -3.03}, {"member": "R = biphenyl-4-yl", "rev-vdW-DF2": -2.9, "r²SCAN+rVV10": -3.19, "optB88-vdW": -3.3, "BEEF-vdW": -2.61}], "agreement": {"margin": 0.1, "all methods": {"on_each_member's_sign": {"agree": 7, "disagree": 0}, "on_each_pair's_order": {"agree": 14, "disagree": 0, "too_close_to_tell": 7}}, "r²SCAN+rVV10 against rev-vdW-DF2": {"on_each_member's_sign": {"agree": 7, "disagree": 0}, "on_each_pair's_order": {"agree": 15, "disagree": 0, "too_close_to_tell": 6}, "mean_difference": -0.319, "mean_absolute_difference_as_percent_of_the_mean_size": 11.1, "mean_absolute_difference_in_changes_between_members_as_percent_of_their_mean_size": 28.3}, "optB88-vdW against rev-vdW-DF2": {"on_each_member's_sign": {"agree": 7, "disagree": 0}, "on_each_pair's_order": {"agree": 16, "disagree": 0, "too_close_to_tell": 5}, "mean_difference": -0.4, "mean_absolute_difference_as_percent_of_the_mean_size": 14.0, "mean_absolute_difference_in_changes_between_members_as_percent_of_their_mean_size": 63.3}, "BEEF-vdW against rev-vdW-DF2": {"on_each_member's_sign": {"agree": 7, "disagree": 0}, "on_each_pair's_order": {"agree": 14, "disagree": 0, "too_close_to_tell": 7}, "mean_difference": 0.203, "mean_absolute_difference_as_percent_of_the_mean_size": 7.1, "mean_absolute_difference_in_changes_between_members_as_percent_of_their_mean_size": 50.2}}}, {"quantity": "the change of work function, in eV", "methods_and_checks": ["Plane-wave PAW DFT in VASP 6.6.1, at 0 K with no vibrations. rev-vdW-DF2 relaxed the structures, and r²SCAN+rVV10, optB88-vdW and BEEF-vdW are single points on those. These calculations missed our marks against measured monolayers, as their changes of work function are off by 69 to 87%, mostly too negative, and their energies are unchecked. A second, harder search of 55 random layers found a packing over 0.1 eV lower for 3 of them, by up to 0.3 eV (16%). It moved their changes of work function, which depend strongly on the packing, by about 0.14 eV (12%) on average, and by up to 1.6 eV."], "members": [{"member": "R = 1H,1H,2H,2H-perfluorohexyl", "rev-vdW-DF2": 0.33, "r²SCAN+rVV10": 0.38, "optB88-vdW": 0.33, "BEEF-vdW": 0.41}, {"member": "R = pentafluorophenyl", "rev-vdW-DF2": -0.12, "r²SCAN+rVV10": -0.07, "optB88-vdW": -0.12, "BEEF-vdW": -0.04}, {"member": "R = phenyl", "rev-vdW-DF2": -0.81, "r²SCAN+rVV10": -0.77, "optB88-vdW": -0.81, "BEEF-vdW": -0.74}, {"member": "R = benzyl", "rev-vdW-DF2": -1.14, "r²SCAN+rVV10": -1.12, "optB88-vdW": -1.14, "BEEF-vdW": -1.06}, {"member": "R = 1H,1H,2H,2H-perfluorodecyl", "rev-vdW-DF2": 0.11, "r²SCAN+rVV10": 0.16, "optB88-vdW": 0.11, "BEEF-vdW": 0.19}, {"member": "R = 12,12,12-trifluorododecyl", "rev-vdW-DF2": -0.68, "r²SCAN+rVV10": -0.63, "optB88-vdW": -0.67, "BEEF-vdW": -0.6}, {"member": "R = biphenyl-4-yl", "rev-vdW-DF2": -0.89, "r²SCAN+rVV10": -0.85, "optB88-vdW": -0.9, "BEEF-vdW": -0.82}], "agreement": {"margin": 0.3, "all methods": {"on_each_member's_sign": {"agree": 5, "disagree": 0, "too_close_to_tell": 2}, "on_each_pair's_order": {"agree": 15, "disagree": 0, "too_close_to_tell": 6}}, "r²SCAN+rVV10 against rev-vdW-DF2": {"on_each_member's_sign": {"agree": 5, "disagree": 0, "too_close_to_tell": 2}, "on_each_pair's_order": {"agree": 15, "disagree": 0, "too_close_to_tell": 6}, "mean_difference": 0.0429, "mean_absolute_difference_as_percent_of_the_mean_size": 7.4, "mean_absolute_difference_in_changes_between_members_as_percent_of_their_mean_size": 1.7}, "optB88-vdW against rev-vdW-DF2": {"on_each_member's_sign": {"agree": 5, "disagree": 0, "too_close_to_tell": 2}, "on_each_pair's_order": {"agree": 15, "disagree": 0, "too_close_to_tell": 6}, "mean_difference": 0.0, "mean_absolute_difference_as_percent_of_the_mean_size": 0.5, "mean_absolute_difference_in_changes_between_members_as_percent_of_their_mean_size": 0.8}, "BEEF-vdW against rev-vdW-DF2": {"on_each_member's_sign": {"agree": 5, "disagree": 0, "too_close_to_tell": 2}, "on_each_pair's_order": {"agree": 15, "disagree": 0, "too_close_to_tell": 6}, "mean_difference": 0.0771, "mean_absolute_difference_as_percent_of_the_mean_size": 13.2, "mean_absolute_difference_in_changes_between_members_as_percent_of_their_mean_size": 0.7}}}]}